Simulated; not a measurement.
{"formula": "SrHf2F10", "space_group": "C2/c", "property": "elastic stiffness", "method": {"name": "r²SCAN, from the stresses under strains of about 1% with the atoms relaxed, at 0 K", "program": "dft", "known_error": "In our tests of r²SCAN on semiconductors and insulators without moments, the bulk modulus was typically 6% from the measured one (167 crystals), and the shear modulus 4%, mostly too high (57)."}, "notes": ["The constants are the independent ones, in Voigt's notation, with x along a and y in the plane of a and b.", "The first three moduli are a polycrystal's, as Hill's means of Reuss's and Voigt's bounds, and they give the sound speeds and the Debye temperature. The hydrostatic bulk modulus is a single crystal's, in the limit of zero pressure. The minimum conductivity is Cahill's estimate of what vibrations alone would carry in the same solid fully disordered, at high temperature, and isn't the crystal's.", "An elastically stable crystal can still have unstable vibrations.", "The values leave out spin–orbit coupling.", "The remaining notes are on the crystal's structure and ground state.", "The gap of a halide in r²SCAN is typically 25 to 35% too narrow, by our tests."], "caution": "Some of these results are doubtful; see the notes after them.", "structure": {"cell": {"a": 5.783, "b": 15.683, "c": 8.727, "beta": 106.35}, "sites": [["Sr", "4e", 0, 0.0703, 0.25], ["Hf", "8f", 0.1865, 0.3477, 0.0864], ["F", "4e", 0, 0.3111, 0.25], ["F", "4e", 0, 0.8024, 0.25], ["F", "8f", 0.1315, 0.3634, 0.5692], ["F", "8f", 0.1352, 0.2116, 0.0696], ["F", "8f", 0.1893, 0.06, 1.0263], ["F", "8f", 0.2424, 0.4434, 0.2397]], "relaxed_in": "r²SCAN", "starting_structure": "a guess, made by putting other elements into a known structure and scaling its cell"}, "values": {"bulk_modulus_GPa": 43.6, "shear_modulus_GPa": 20.9, "young_modulus_GPa": 54.0, "poisson_ratio": 0.29, "elastically_stable": true, "elastic_constants_GPa": {"C11": 74.0, "C12": 24.3, "C13": 47.7, "C22": 63.5, "C23": 25.9, "C33": 66.5, "C44": 13.3, "C55": 58.9, "C66": 18.7, "C15": -7.7, "C25": 3.7, "C35": -12.1, "C46": -5.8}, "density_g_per_cm3": 5.55, "hydrostatic_bulk_modulus_GPa": 42.8, "bulk_modulus_bounds_GPa": [42.8, 44.4], "shear_modulus_bounds_GPa": [16.5, 25.3], "universal_anisotropy_index": 2.7, "bulk_over_shear_modulus": 2.09, "young_moduli_along_x_y_z_GPa": [39.2, 51.4, 32.7], "linear_compressibilities_along_x_y_z_per_TPa": [5.54, 10.6, 7.22], "longitudinal_sound_speed_km_per_s": 3.59, "transverse_sound_speed_km_per_s": 1.94, "mean_sound_speed_km_per_s": 2.16, "debye_temperature_K": 264, "minimum_lattice_thermal_conductivity_W_per_m_K": 0.7}, "ground_state": {"method": "r²SCAN", "program": "dft", "energy_above_hull_meV_per_atom": 24, "magnetic_order": "none"}, "notes_on_the_results": {"notes": ["The crystal is so anisotropic that its polycrystal's shear modulus, and what follows from that, is only a rough guide."]}, "run_times": {"this_property": ["r²SCAN relaxation in a fixed cell for the elastic constants, 9 runs (26 atoms, 48 k-points): from 15 s (6 steps) to 1.7 min (7 steps) on 16 vCPUs, summing to 7.2 min."]}}